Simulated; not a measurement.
{"formula": "Fr2LiH3", "space_group": "Cmcm", "property": "orbital make-up of the electronic states", "method": {"name": "r²SCAN+rVV10, with Löwdin's projections of the states", "program": "our DFT code", "known_error": "In our tests on 61 crystals, our DFT code and VASP agreed within 0.05 eV on a centre and 1 point on a share nine times in ten, but another choice of orbitals often changes a share by 10 to 60% of itself, and typically moves a centre by 0.1 eV, or by 0.3 for an early metal's d and 0.7 for a metal's p."}, "notes": ["Our DFT code projects the states on free atoms' orbitals, made orthogonal by Löwdin's method, and our own script averages over energy, so counts and shares are approximate.", "A shell's centre is the mean energy of the middle 80% of its filled states, over all its element's atoms, and its marks are the means around their 10% and 90% points. Its count includes its share of the bonds, so a formally empty shell has one too.", "Energies are from the valence-band top, and states are counted down to −12 eV. A shell may have gaps between its marks, so its centre is a mean and needn't be a level. Weight in a distant band can pull a mark far out, and the centre too.", "The shares of the highest filled and the lowest empty state are means over any states that are degenerate with them. Those within 0.3 eV can differ, since a flatter band nearby can outweigh that state.", "The values leave out spin–orbit coupling.", "The remaining notes are on the crystal's structure and ground state.", "Nearly all the compounds of Fr from which the hull is built are copies of like elements' compounds, so a missing competing phase is likelier than usual.", "The gap in r²SCAN+rVV10 is typically 20 to 30% too narrow, by our tests."], "caution": "Some of these results are doubtful; see the notes after them.", "values": {"filled_shells": {"H 1s": {"electrons_per_atom": 1.6, "centre_eV": -0.6, "lower_mark_eV": -1.8, "upper_mark_eV": -0.2}}, "shares_within_0.3_eV_of_the_valence_band_top_percent": {"H 1s": 87, "the rest": 13}, "shares_within_0.3_eV_of_the_conduction_band_bottom_percent": {"H 1s": 7, "the rest": 93}, "shares_of_the_highest_filled_state_percent": {"H 1s": 87, "the rest": 13}, "shares_of_the_lowest_empty_state_percent": {"H 1s": 5, "the rest": 95}}, "structure": {"cell": {"a": 14.138, "b": 6.626, "c": 6.281}, "sites": [["Fr", "8g", 0.1492, 0.2428, 0.25], ["Li", "4c", 0, 0.8284, 0.25], ["H", "4a", 0, 0, 0], ["H", "8g", 0.123, 0.7078, 0.25]], "relaxed_in": "r²SCAN+rVV10", "starting_structure": "a guess, made by putting other elements into another crystal's structure, with its cell estimated from like compounds, by learned potentials and a fit to DFT's volumes"}, "ground_state": {"method": "r²SCAN+rVV10", "program": "our DFT code", "energy_above_hull_meV_per_atom": 20, "magnetic_order": "none"}, "notes_on_the_results": {"notes": ["The rest of the states lies in shells that aren't named, such as most elements' outer s, or in no orbital, as between the atoms. At the conduction-band bottom it is so large that the named shells are a poor description. Most metals' empty p shells aren't projected on, so their neighbours' counts and shares take in part of that weight."]}, "run_times": {"this_property": ["Our DFT code, r²SCAN+rVV10 single point with density of states (12 atoms, 100 k-points, 900-point k-mesh for the density of states): 33 s on 16 vCPUs (Intel Xeon)."]}}